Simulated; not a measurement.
{"series": "Wet etching by H₂O₂ with NH₃, as an oxidant, with 3 further water molecules: Si–SiH₃, with OH or SiH₃ on the centre", "what_changes": "the number of SiH₃ groups on the centre", "about": "These values are gathered from the members' own records, and the series may have further members that aren't given here. A pair of members is compared in the methods that have both. The methods disagree on it if two put it in opposite orders, each by more than any stated margin, and it's otherwise too close to tell if one is within that margin. Signs are counted likewise. A percentage is null where the mean size is within the margin. Agreement between methods doesn't show that they're right.", "quantities": [{"quantity": "the free-energy barrier at 25 °C, in kJ/mol, as the largest rise from the separate reactants, their complex or an intermediate", "methods_and_checks": ["Each cluster is a free molecule, whose name gives the bond that breaks after a dash, or as atoms 1 and 2 of its SMILES, and one step's rate isn't a film's etch rate. The functionals' values are def2-TZVPD single points by PySCF 2.15.1, in SMD water unless another continuum is named, on B3LYP-D4's structures, which a learned potential proposed, and with B3LYP-D4's vibrations. Any CCSD(T) is Psi4 1.11's DLPNO, with MP2's correction to the basis limit and ωB97M-V's solvation. The separate reactants are the cluster alone, and the etchant with its waters, each at 1 mol/L but for water, which is pure. Every method's barrier is along the path whose top is the lowest found by ωB97M-V, though it may start from a minimum beside that path, and every method's highest free energy is on that same path, which needn't be the lowest by the other methods. These calculations missed their check against measurements. ωB97M-V's barriers are 13 kJ/mol (17%) off on average for molecules in water, and order 49 of 53 clearly different pairs rightly, but its differences are about as far off as the measured ones are large. Against films' etch rates it's 27 kJ/mol (30%) off for Si, Ge and their compounds, and 44 (54%) too low for metals' oxides. It orders only 24 of 35 clear pairs of films rightly, and wrongly makes nitride faster than silica in dilute HF, and Ge slower than Si in H₂O₂.", "In our oxidations by peroxides, ωB97M-V is on average 14 kJ/mol (about 12% of the barrier) above CCSD(T) at 100 highest saddles whose O–O is over 1.7 Å, by up to 49, but on average level with it at 292 shorter ones. So a barrier with a long O–O is probably too high, and its choice between two mechanisms with unlike O–O lengths is unreliable.", "The products' complex is the lowest oxidised form that was found, which may lie further steps beyond the last saddle.", "The etchant's parts start together, and the cost of bringing them together from a dilute bath is left out."], "members": [{"member": "Si(OH)₃–SiH₃", "note": "Oxidation in several steps. Its zero leaves out the coming together of NH₃ and H₂O₂ from a dilute bath, whose free energy is +3 kJ/mol by ωB97M-V at 1 mol/L, from three waters round each.", "ωB97M-V": 55.9, "PBE0-D3(BJ)": 49.5, "r²SCAN-D4": 41.0, "LC-ωPBE-D3(BJ)": 77.9, "ωB97M-V in C-PCM": 55.0}, {"member": "Si(SiH₃)(OH)₂–SiH₃", "note": "Oxidation in several steps. Its zero leaves out the coming together of NH₃ and H₂O₂ from a dilute bath, whose free energy is +3 kJ/mol by ωB97M-V at 1 mol/L, from three waters round each.", "ωB97M-V": 50.4, "PBE0-D3(BJ)": 52.9, "r²SCAN-D4": 47.0, "LC-ωPBE-D3(BJ)": 62.1, "ωB97M-V in C-PCM": 54.6}, {"member": "Si(SiH₃)₂(OH)–SiH₃", "note": "Oxidation in several steps. Its zero leaves out the coming together of NH₃ and H₂O₂ from a dilute bath, whose free energy is +3 kJ/mol by ωB97M-V at 1 mol/L, from three waters round each.", "ωB97M-V": 52.2, "PBE0-D3(BJ)": 56.9, "r²SCAN-D4": 45.2, "LC-ωPBE-D3(BJ)": 71.3, "ωB97M-V in C-PCM": 57.9}, {"member": "Si(SiH₃)₃–SiH₃", "note": "Oxidation in several steps. Its zero leaves out the coming together of NH₃ and H₂O₂ from a dilute bath, whose free energy is +3 kJ/mol by ωB97M-V at 1 mol/L, from three waters round each. Its record lists a doubt.", "ωB97M-V": 76.2, "PBE0-D3(BJ)": 68.6, "r²SCAN-D4": 59.4, "LC-ωPBE-D3(BJ)": 98.8, "ωB97M-V in C-PCM": 81.6}], "agreement": {"margin": 4.0, "all methods": {"on_each_member's_sign": {"agree": 4, "disagree": 0}, "on_each_pair's_order": {"agree": 3, "disagree": 2, "too_close_to_tell": 1}}, "PBE0-D3(BJ) against ωB97M-V": {"on_each_member's_sign": {"agree": 4, "disagree": 0}, "on_each_pair's_order": {"agree": 3, "disagree": 0, "too_close_to_tell": 3}, "mean_difference": -1.7, "mean_absolute_difference_as_percent_of_the_mean_size": 9.0, "mean_absolute_difference_in_changes_between_members_as_percent_of_their_mean_size": 56.5}, "r²SCAN-D4 against ωB97M-V": {"on_each_member's_sign": {"agree": 4, "disagree": 0}, "on_each_pair's_order": {"agree": 3, "disagree": 1, "too_close_to_tell": 2}, "mean_difference": -10.5, "mean_absolute_difference_as_percent_of_the_mean_size": 17.9, "mean_absolute_difference_in_changes_between_members_as_percent_of_their_mean_size": 59.3}, "LC-ωPBE-D3(BJ) against ωB97M-V": {"on_each_member's_sign": {"agree": 4, "disagree": 0}, "on_each_pair's_order": {"agree": 4, "disagree": 0, "too_close_to_tell": 2}, "mean_difference": 18.9, "mean_absolute_difference_as_percent_of_the_mean_size": 32.1, "mean_absolute_difference_in_changes_between_members_as_percent_of_their_mean_size": 43.9}, "ωB97M-V in C-PCM against ωB97M-V": {"on_each_member's_sign": {"agree": 4, "disagree": 0}, "on_each_pair's_order": {"agree": 3, "disagree": 0, "too_close_to_tell": 3}, "mean_difference": 3.6, "mean_absolute_difference_as_percent_of_the_mean_size": 6.9, "mean_absolute_difference_in_changes_between_members_as_percent_of_their_mean_size": 25.9}}}, {"quantity": "the path's highest free energy above the separate reactants at 25 °C, in kJ/mol", "methods_and_checks": ["Each cluster is a free molecule, whose name gives the bond that breaks after a dash, or as atoms 1 and 2 of its SMILES, and one step's rate isn't a film's etch rate. The functionals' values are def2-TZVPD single points by PySCF 2.15.1, in SMD water unless another continuum is named, on B3LYP-D4's structures, which a learned potential proposed, and with B3LYP-D4's vibrations. Any CCSD(T) is Psi4 1.11's DLPNO, with MP2's correction to the basis limit and ωB97M-V's solvation. The separate reactants are the cluster alone, and the etchant with its waters, each at 1 mol/L but for water, which is pure. Every method's barrier is along the path whose top is the lowest found by ωB97M-V, though it may start from a minimum beside that path, and every method's highest free energy is on that same path, which needn't be the lowest by the other methods. These calculations missed their check against measurements. ωB97M-V's barriers are 13 kJ/mol (17%) off on average for molecules in water, and order 49 of 53 clearly different pairs rightly, but its differences are about as far off as the measured ones are large. Against films' etch rates it's 27 kJ/mol (30%) off for Si, Ge and their compounds, and 44 (54%) too low for metals' oxides. It orders only 24 of 35 clear pairs of films rightly, and wrongly makes nitride faster than silica in dilute HF, and Ge slower than Si in H₂O₂.", "In our oxidations by peroxides, ωB97M-V is on average 14 kJ/mol (about 12% of the barrier) above CCSD(T) at 100 highest saddles whose O–O is over 1.7 Å, by up to 49, but on average level with it at 292 shorter ones. So a barrier with a long O–O is probably too high, and its choice between two mechanisms with unlike O–O lengths is unreliable.", "The products' complex is the lowest oxidised form that was found, which may lie further steps beyond the last saddle.", "The etchant's parts start together, and the cost of bringing them together from a dilute bath is left out."], "members": [{"member": "Si(OH)₃–SiH₃", "ωB97M-V": 55.9, "PBE0-D3(BJ)": 49.5, "r²SCAN-D4": 41.0, "LC-ωPBE-D3(BJ)": 77.9, "ωB97M-V in C-PCM": 55.0}, {"member": "Si(SiH₃)(OH)₂–SiH₃", "ωB97M-V": 50.4, "PBE0-D3(BJ)": 52.9, "r²SCAN-D4": 47.0, "LC-ωPBE-D3(BJ)": 62.1, "ωB97M-V in C-PCM": 54.6}, {"member": "Si(SiH₃)₂(OH)–SiH₃", "ωB97M-V": 52.2, "PBE0-D3(BJ)": 56.9, "r²SCAN-D4": 45.2, "LC-ωPBE-D3(BJ)": 71.3, "ωB97M-V in C-PCM": 57.9}, {"member": "Si(SiH₃)₃–SiH₃", "ωB97M-V": 76.2, "PBE0-D3(BJ)": 68.6, "r²SCAN-D4": 59.4, "LC-ωPBE-D3(BJ)": 98.8, "ωB97M-V in C-PCM": 81.6}], "agreement": {"margin": 4.0, "all methods": {"on_each_member's_sign": {"agree": 4, "disagree": 0}, "on_each_pair's_order": {"agree": 3, "disagree": 2, "too_close_to_tell": 1}}, "PBE0-D3(BJ) against ωB97M-V": {"on_each_member's_sign": {"agree": 4, "disagree": 0}, "on_each_pair's_order": {"agree": 3, "disagree": 0, "too_close_to_tell": 3}, "mean_difference": -1.7, "mean_absolute_difference_as_percent_of_the_mean_size": 9.0, "mean_absolute_difference_in_changes_between_members_as_percent_of_their_mean_size": 56.5}, "r²SCAN-D4 against ωB97M-V": {"on_each_member's_sign": {"agree": 4, "disagree": 0}, "on_each_pair's_order": {"agree": 3, "disagree": 1, "too_close_to_tell": 2}, "mean_difference": -10.5, "mean_absolute_difference_as_percent_of_the_mean_size": 17.9, "mean_absolute_difference_in_changes_between_members_as_percent_of_their_mean_size": 59.3}, "LC-ωPBE-D3(BJ) against ωB97M-V": {"on_each_member's_sign": {"agree": 4, "disagree": 0}, "on_each_pair's_order": {"agree": 4, "disagree": 0, "too_close_to_tell": 2}, "mean_difference": 18.9, "mean_absolute_difference_as_percent_of_the_mean_size": 32.1, "mean_absolute_difference_in_changes_between_members_as_percent_of_their_mean_size": 43.9}, "ωB97M-V in C-PCM against ωB97M-V": {"on_each_member's_sign": {"agree": 4, "disagree": 0}, "on_each_pair's_order": {"agree": 3, "disagree": 0, "too_close_to_tell": 3}, "mean_difference": 3.6, "mean_absolute_difference_as_percent_of_the_mean_size": 6.9, "mean_absolute_difference_in_changes_between_members_as_percent_of_their_mean_size": 25.9}}}]}